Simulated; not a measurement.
{"formula": "RaZn2As2", "space_group": "I4/mmm", "property": "effective masses", "method": {"name": "r²SCAN without spin–orbit coupling or phonons, as the bare bands' conductivity masses, averaged over each edge's carriers at 300 K", "program": "The DFT code and BoltzTraP2 26.3.1"}, "notes": ["A carrier's mass is the harmonic mean over directions.", "The distance to the next band is the least at one k-point, among the states within 0.1 eV of the edge.", "Spin–orbit coupling on its heavy atoms can change the masses markedly.", "Coordinates of k are in the reciprocal axes of the conventional cell.", "The remaining notes are on the crystal's structure and ground state.", "Nearly all the compounds of Ra from which the hull is built are copies of like elements' compounds, so a missing competing phase is likelier than usual."], "caution": "Some of these results are doubtful; see the notes after them.", "structure": {"cell": {"a": 4.159, "c": 13.859}, "sites": [["Ra", "2a", 0, 0, 0], ["Zn", "4d", 0, 0.5, 0.25], ["As", "4e", 0, 0, 0.3583]], "relaxed_in": "r²SCAN", "starting_structure": "a guess, made by putting other elements into another crystal's structure, with its cell estimated from like compounds, by learned potentials and a fit to DFT's volumes"}, "values": {"electron_mass_mₑ": 0.25, "electron_masses_by_direction_mₑ": {"in the ab plane": 0.18, "along c": 1.1}, "electron_density_of_states_mass_mₑ": 0.32, "effective_density_of_conduction_states_at_300_K_per_cm3": 4.6e+18, "conduction_bottom_at": "zone-boundary point k = (0, 0, 1)", "distance_to_the_next_conduction_band_eV": 0.92, "hole_mass_mₑ": 0.36, "hole_masses_by_direction_mₑ": {"in the ab plane": 0.9, "along c": 0.16}, "hole_density_of_states_mass_mₑ": 0.47, "effective_density_of_valence_states_at_300_K_per_cm3": 8.2e+18, "valence_top_at": "Γ", "distance_to_the_next_valence_band_eV": 0.1}, "ground_state": {"method": "r²SCAN", "program": "dft", "energy_above_hull_meV_per_atom": 7, "magnetic_order": "none"}, "notes_on_the_results": {"notes": ["The gap of these bands, 0.16 eV, is well under HSE06's with spin–orbit coupling, 0.36, so a light band's mass is probably too light.", "The remaining notes are on the crystal's structure and ground state.", "The crystal lies 7 meV per atom above another structure of this formula, one built by analogy with a form of BaZn₂As₂, in space group Pnma.", "In r²SCAN, a gap as narrow as this crystal's is often half the real one, or less."], "on_the_method": {"known_error": "These bands' gap is far from HSE06's, which our tests don't cover, and a light band's mass can then be off by a factor of two or more."}}, "run_times": {"this_property": ["r²SCAN single point with band energies, 6 runs (5 atoms, 243 k-points): from 7 s (bands at 48 k-points) to 55 s (bands at 320 k-points) on 4 vCPUs, summing to 2.3 min.", "BoltzTraP2, band interpolation and Boltzmann transport (5 atoms, 4 bands, 525 irreducible k-points): 21 s on 4 vCPUs (AMD EPYC).", "Together these used 11 vCPU-minutes."]}}